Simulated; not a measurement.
{"material": "P4₂/nmc HfO₂(001) on I4/mmm K₂HgO₂(001)", "family": "junctions of semiconductors and insulators", "design": {"substrate": "K2HgO2", "film": "HfO2 P4_2/nmc", "fit": 1}, "method": "One abrupt interface between two stoichiometric slabs in vacuum, at 0 K, with the film strained to the substrate. Indices are on the axes of each space group's standard setting. Each crystal was relaxed beforehand in r²SCAN+rVV10 in VASP. The learned potential PET-MAD ranked its faces and endings, and with D3 chose the arrangement, and but for magnetic metals and some other magnets set the film's thinning and inner displacements and each slab's far face, which DFT holds as they are. r²SCAN+rVV10 in our DFT code (PAW, 480 eV, dipole correction) relaxed up to 6 Å on each side of the interface, and the same atoms of each slab alone, for up to three pairs of endings. The values are those of the pair with the highest work of separation less the cost of its two cuts, which is the potential's less what the bare slabs gain in DFT. Band edges are those of the unstrained bulk crystals in HSE06, plus any spin–orbit shift from r²SCAN in VASP, lined up by the atoms' potentials in each slab's middle, and followed to the interface along any field there.", "check_against_measurements": {"summary": "The valence offsets were compared with published measurements on 103 pairs, whatever face was measured, and the conduction offsets on 40, many of them derived from measured gaps. They were 0.91 and 0.93 eV off (root mean square). Half of the valence offsets were within 0.38 eV, but 19 missed by over 1 eV, and the worst by 3.9 eV. Sorted afterwards, those with a face that is said to be made neutral by a partly filled plane, or with a warning of a field, did no better than predicting no change, and those with a gap of over 6 eV were about 1.2 eV off. The work and the dipole are unchecked. About a fifth of the library was added after this comparison: most of its magnets, ordered alloys and semimetals, every crystal of over 24 atoms, and those with Pr, Nd or a noble gas.", "properties": {"valence offset": {"bar": "missed, with a mean error in a change of 0.92 eV, against a bar of 0.35 and 1.76 for predicting no change", "least_change_taken_as_resolved": "0.95 eV"}, "conduction offset": {"bar": "missed, with a mean error in a change of 0.70 eV, against a bar of 0.35 and 1.42 for predicting no change", "least_change_taken_as_resolved": "0.95 eV"}}}, "known_limit": "Our DFT code often warns that a k-mesh, which is shifted off Γ, lacks the crystal's symmetry. For 107 bulk crystals with that warning, the HSE06 gaps were within 0.1 eV of VASP's. Its effect on the slabs is untested.", "warnings": ["Nothing tests how far the two crystals would react in time, or whether this interface could be grown. Other faces, endings or oxygen contents can give very different values."], "substrate": {"formula": "K2HgO2", "space_group": "I4/mmm", "lattice_lengths_A": [3.856, 3.856, 13.988], "face": "(001)", "cells_in_the_ending": 1, "outer_planes_before_relaxing": "K, O at 0.4 Å, Hg at 2.4 Å", "on_the_relaxed_bare_face": "each element's outermost atom lies at a depth of 0.0 Å for K, 0.4 Å for O and 2.4 Å for Hg", "hse06_gap_eV": 3.29, "r2scan_rvv10_gap_without_spin_orbit_coupling_eV": 2.36, "spin_orbit_coupling_included": true, "bare_ionisation_energy_eV": 3.84, "bare_electron_affinity_eV": 0.56}, "film": {"formula": "HfO2", "space_group": "P4_2/nmc", "lattice_lengths_A": [3.564, 3.564, 5.152], "face": "(001)", "cells_in_the_ending": 1, "outer_planes_before_relaxing": "O, Hf at 1.0 Å, O at 2.1 Å, O at 2.6 Å", "on_the_relaxed_bare_face": "each element's outermost atom lies at a depth of 0.0 Å for O and 1.0 Å for Hf", "note": "The lattice lengths are the unstrained crystal's, and the bare levels the strained film's.", "hse06_gap_eV": 6.3, "r2scan_rvv10_gap_without_spin_orbit_coupling_eV": 5.16, "spin_orbit_coupling_included": true, "bare_ionisation_energy_eV": 9.14, "bare_electron_affinity_eV": 2.83}, "fit": "5 cells of HfO₂(001) on 4 of K₂HgO₂(001), with [2-10] along [010], in 59.5 Å² and 165 atoms; the film is strained by −3.2% and −3.2% in the plane and +1.9% along its normal", "values": {"valence_offset_eV": -4.7, "conduction_offset_eV": -1.68, "work_of_separation_J_per_m2": 0.23, "shortest_distance_across_A": 2.86, "interface_dipole_eV": 0.59, "alignment": "staggered (type II), with the lower conduction edge in HfO₂ and the higher valence edge in K₂HgO₂"}, "standard_errors": {}, "definitions": {"valence_offset_eV": "The film's valence edge less the substrate's.", "conduction_offset_eV": "The film's conduction edge less the substrate's.", "work_of_separation_J_per_m2": "The energy to part the interface into two relaxed slabs, with the film still strained.", "shortest_distance_across_A": "The shortest distance between an atom of the substrate and one of the film.", "interface_dipole_eV": "How far joining raises the film's levels against the substrate's, from where a common vacuum level puts them."}, "search": ["the learned potential PET-MAD, with D3's dispersion, relaxed 32 placings, and has a work of separation of 0.47 J/m² for this one", "K₂HgO₂ ends, before relaxing and in one cell of its face, in K, O at 0.4 Å, Hg at 2.4 Å", "HfO₂ ends, before relaxing and in one cell of its face, in O, Hf at 1.0 Å, O at 2.1 Å, O at 2.6 Å"], "other_endings": [], "bonding": "shortest distance across 2.86 Å (O–K, the film's atom first); contacts within 1.17 times their covalent radii and 0.7 Å of both atoms' shortest: O–K 1.7 per nm² at 2.86 Å, Hf–K 5.0 per nm² at 3.84–4.19 Å", "structure": {"cell_A": [[7.712, 0.0, 0.0], [0.0, 7.712, 0.0], [0.0, 0.0, 53.76]], "symbols": "K O Hg O K K O Hg O K K O Hg O K K O Hg O K K O Hg O K K O Hg O K K O Hg O K K O Hg O K K O Hg O K K O Hg O K K O Hg O K K O Hg O K O Hf O O Hf O O Hf O O Hf O O Hf O O Hf O O Hf O O Hf O O Hf O O Hf O O Hf O O Hf O O Hf O O Hf O O Hf O O Hf O O Hf O O Hf O O Hf O O Hf O O Hf O O Hf O O Hf O O Hf O O Hf O O Hf O O Hf O O Hf O O Hf O O Hf O O Hf O O Hf O O Hf O O Hf O O Hf O", "substrate_atoms": 60, "positions_from_the_learned_potential_A": [[1.93, 1.93, 7.13], [3.86, 3.86, 7.55], [0.0, 0.0, 9.53], [7.71, 7.71, 11.5], [1.93, 1.93, 11.88], [0.0, 0.0, 14.12], [1.93, 1.93, 14.51], [1.93, 1.93, 16.5], [1.93, 1.93, 18.49], [0.0, 0.0, 18.88], [1.93, 1.93, 21.12], [3.86, 3.86, 21.45], [7.7, 7.71, 23.44], [7.68, 7.71, 25.4], [1.91, 1.91, 26.0], [1.93, 5.79, 7.13], [3.86, 0.0, 7.55], [0.0, 3.86, 9.53], [7.71, 3.86, 11.5], [1.93, 5.78, 11.88], [0.0, 3.86, 14.12], [1.93, 5.78, 14.51], [1.93, 5.78, 16.5], [1.93, 5.78, 18.49], [0.0, 3.86, 18.88], [1.93, 5.78, 21.12], [3.86, 0.0, 21.46], [0.02, 3.86, 23.44], [0.03, 3.86, 25.39], [1.93, 5.78, 26.09], [5.79, 1.93, 7.13], [0.01, 3.86, 7.55], [3.86, 0.0, 9.53], [3.85, 7.71, 11.5], [5.78, 1.93, 11.88], [3.86, 0.0, 14.12], [5.78, 1.93, 14.51], [5.78, 1.93, 16.5], [5.78, 1.93, 18.49], [3.86, 0.0, 18.88], [5.78, 1.93, 21.12], [0.0, 3.86, 21.46], [3.82, 7.7, 23.44], [3.81, 7.69, 25.4], [5.77, 1.92, 25.98], [5.79, 5.79, 7.13], [0.01, 0.0, 7.55], [3.86, 3.86, 9.53], [3.85, 3.86, 11.5], [5.78, 5.78, 11.88], [3.86, 3.86, 14.12], [5.78, 5.78, 14.51], [5.78, 5.78, 16.5], [5.78, 5.78, 18.49], [3.86, 3.86, 18.88], [5.78, 5.78, 21.12], [0.01, 0.0, 21.46], [3.86, 3.85, 23.44], [3.87, 3.84, 25.39], [5.78, 5.78, 25.91], [6.62, 0.36, 46.63], [7.39, 6.53, 45.64], [1.23, 7.3, 44.65], [6.62, 0.36, 43.96], [0.45, 1.14, 42.95], [1.23, 7.31, 41.91], [6.63, 0.37, 41.34], [7.4, 6.54, 40.3], [1.23, 7.31, 39.23], [6.63, 0.37, 38.74], [0.46, 1.14, 37.67], [1.23, 7.31, 36.61], [6.63, 0.37, 36.11], [7.4, 6.54, 35.05], [1.23, 7.31, 33.98], [6.63, 0.36, 33.43], [0.46, 1.13, 32.41], [1.23, 7.3, 31.35], [6.63, 0.35, 30.71], [7.4, 6.54, 29.72], [1.26, 7.27, 28.7], [0.45, 4.99, 46.63], [1.22, 3.44, 45.64], [2.77, 4.21, 44.65], [0.46, 4.98, 43.96], [1.99, 5.77, 42.95], [2.77, 4.23, 41.91], [0.46, 5.0, 41.34], [1.23, 3.46, 40.3], [2.77, 4.23, 39.23], [0.46, 5.0, 38.74], [2.0, 5.77, 37.67], [2.77, 4.23, 36.61], [0.46, 5.0, 36.11], [1.23, 3.46, 35.05], [2.78, 4.22, 33.98], [0.46, 4.99, 33.43], [2.0, 5.77, 32.41], [2.76, 4.22, 31.35], [0.44, 4.99, 30.69], [1.19, 3.44, 29.73], [2.72, 4.25, 28.7], [3.54, 6.53, 46.63], [4.31, 4.99, 45.64], [5.85, 5.76, 44.65], [3.54, 6.53, 43.96], [5.08, 7.31, 42.95], [5.86, 5.77, 41.91], [3.55, 6.54, 41.34], [4.31, 5.0, 40.3], [5.86, 5.77, 39.23], [3.54, 6.54, 38.74], [5.09, 7.31, 37.67], [5.86, 5.77, 36.61], [3.54, 6.54, 36.11], [4.31, 5.0, 35.05], [5.86, 5.76, 33.98], [3.55, 6.53, 33.43], [5.09, 7.3, 32.41], [5.85, 5.76, 31.36], [3.54, 6.53, 30.69], [4.28, 4.98, 29.72], [5.84, 5.76, 28.71], [5.08, 3.44, 46.63], [5.85, 1.9, 45.64], [7.4, 2.67, 44.65], [5.08, 3.44, 43.96], [6.62, 4.22, 42.95], [7.4, 2.69, 41.91], [5.09, 3.46, 41.34], [5.86, 1.91, 40.3], [7.4, 2.68, 39.23], [5.09, 3.46, 38.74], [6.63, 4.23, 37.67], [7.4, 2.69, 36.61], [5.09, 3.46, 36.11], [5.86, 1.91, 35.05], [7.4, 2.68, 33.98], [5.09, 3.45, 33.43], [6.63, 4.23, 32.41], [7.39, 2.68, 31.36], [5.07, 3.45, 30.71], [5.85, 1.9, 29.77], [7.38, 2.63, 28.7], [1.99, 1.9, 46.63], [2.77, 0.36, 45.64], [4.31, 1.13, 44.65], [2.0, 1.9, 43.96], [3.53, 2.68, 42.95], [4.32, 1.14, 41.91], [2.0, 1.92, 41.34], [2.77, 0.37, 40.3], [4.31, 1.14, 39.23], [2.0, 1.91, 38.74], [3.54, 2.69, 37.67], [4.31, 1.14, 36.61], [2.0, 1.92, 36.11], [2.77, 0.37, 35.05], [4.32, 1.13, 33.98], [2.0, 1.91, 33.42], [3.54, 2.68, 32.41], [4.31, 1.13, 31.36], [2.0, 1.9, 30.68], [2.78, 0.36, 29.73], [4.31, 1.18, 28.7]], "relaxed_positions_A": [[1.93, 1.93, 7.13], [3.86, 3.86, 7.55], [0.0, 0.0, 9.53], [7.71, 7.71, 11.5], [1.93, 1.93, 11.88], [0.0, 0.0, 14.12], [1.93, 1.93, 14.51], [1.93, 1.93, 16.5], [1.93, 1.93, 18.49], [0.0, 0.0, 18.88], [1.93, 1.93, 21.12], [3.85, 3.86, 21.52], [7.7, 7.71, 23.5], [7.7, 7.71, 25.47], [1.92, 1.92, 25.87], [1.93, 5.79, 7.13], [3.86, 0.0, 7.55], [0.0, 3.86, 9.53], [7.71, 3.86, 11.5], [1.93, 5.78, 11.88], [0.0, 3.86, 14.12], [1.93, 5.78, 14.51], [1.93, 5.78, 16.5], [1.93, 5.78, 18.49], [0.0, 3.86, 18.88], [1.93, 5.78, 21.12], [3.85, -0.0, 21.52], [0.02, 3.87, 23.49], [0.02, 3.86, 25.46], [1.93, 5.78, 25.94], [5.79, 1.93, 7.13], [0.01, 3.86, 7.55], [3.86, 0.0, 9.53], [3.85, 7.71, 11.5], [5.78, 1.93, 11.88], [3.86, 0.0, 14.12], [5.78, 1.93, 14.51], [5.78, 1.93, 16.5], [5.78, 1.93, 18.49], [3.86, 0.0, 18.88], [5.78, 1.93, 21.12], [0.0, 3.86, 21.52], [3.83, 7.7, 23.5], [3.82, 7.7, 25.47], [5.77, 1.92, 25.86], [5.79, 5.79, 7.13], [0.01, 0.0, 7.55], [3.86, 3.86, 9.53], [3.85, 3.86, 11.5], [5.78, 5.78, 11.88], [3.86, 3.86, 14.12], [5.78, 5.78, 14.51], [5.78, 5.78, 16.5], [5.78, 5.78, 18.49], [3.86, 3.86, 18.88], [5.78, 5.78, 21.12], [0.0, -0.0, 21.52], [3.86, 3.85, 23.49], [3.86, 3.84, 25.46], [5.78, 5.78, 25.82], [6.62, 0.35, 46.59], [7.39, 6.52, 45.59], [1.23, 7.29, 44.61], [6.62, 0.35, 43.92], [0.45, 1.13, 42.9], [1.23, 7.31, 41.87], [6.63, 0.37, 41.3], [7.4, 6.54, 40.25], [1.23, 7.3, 39.19], [6.63, 0.36, 38.7], [0.46, 1.14, 37.63], [1.23, 7.31, 36.56], [6.63, 0.37, 36.07], [7.4, 6.54, 35.0], [1.23, 7.31, 33.96], [6.63, 0.36, 33.39], [0.46, 1.13, 32.35], [1.23, 7.3, 31.33], [6.63, 0.35, 30.66], [7.4, 6.54, 29.65], [1.26, 7.28, 28.67], [0.45, 4.98, 46.59], [1.22, 3.44, 45.59], [2.77, 4.21, 44.61], [0.46, 4.98, 43.92], [1.99, 5.76, 42.9], [2.77, 4.22, 41.87], [0.46, 4.99, 41.3], [1.23, 3.45, 40.25], [2.77, 4.22, 39.19], [0.46, 4.99, 38.7], [2.0, 5.76, 37.63], [2.77, 4.22, 36.56], [0.46, 4.99, 36.07], [1.23, 3.45, 35.0], [2.77, 4.22, 33.96], [0.46, 4.99, 33.39], [2.0, 5.76, 32.35], [2.76, 4.22, 31.34], [0.44, 4.99, 30.65], [1.2, 3.44, 29.67], [2.72, 4.24, 28.68], [3.54, 6.52, 46.59], [4.31, 4.98, 45.59], [5.85, 5.75, 44.61], [3.54, 6.52, 43.92], [5.08, 7.3, 42.9], [5.86, 5.76, 41.87], [3.54, 6.54, 41.3], [4.31, 4.99, 40.25], [5.86, 5.76, 39.19], [3.54, 6.53, 38.7], [5.09, 7.31, 37.63], [5.86, 5.76, 36.56], [3.54, 6.54, 36.07], [4.31, 4.99, 35.0], [5.86, 5.76, 33.96], [3.54, 6.53, 33.39], [5.09, 7.3, 32.35], [5.85, 5.76, 31.34], [3.55, 6.53, 30.65], [4.29, 4.98, 29.65], [5.85, 5.76, 28.67], [5.08, 3.44, 46.59], [5.85, 1.9, 45.59], [7.4, 2.66, 44.61], [5.08, 3.44, 43.92], [6.62, 4.22, 42.9], [7.4, 2.68, 41.87], [5.09, 3.45, 41.3], [5.85, 1.91, 40.25], [7.4, 2.68, 39.19], [5.09, 3.45, 38.7], [6.63, 4.22, 37.63], [7.4, 2.68, 36.56], [5.08, 3.45, 36.07], [5.85, 1.91, 35.0], [7.4, 2.68, 33.96], [5.08, 3.45, 33.39], [6.62, 4.23, 32.35], [7.39, 2.67, 31.34], [5.07, 3.46, 30.66], [5.85, 1.91, 29.7], [7.39, 2.64, 28.68], [1.99, 1.89, 46.59], [2.77, 0.35, 45.59], [4.31, 1.12, 44.61], [2.0, 1.89, 43.92], [3.53, 2.68, 42.9], [4.32, 1.14, 41.87], [2.0, 1.91, 41.3], [2.77, 0.37, 40.25], [4.31, 1.13, 39.19], [2.0, 1.91, 38.7], [3.54, 2.68, 37.63], [4.31, 1.14, 36.56], [2.0, 1.91, 36.07], [2.77, 0.37, 35.0], [4.31, 1.14, 33.96], [2.0, 1.91, 33.39], [3.54, 2.68, 32.35], [4.32, 1.14, 31.34], [2.0, 1.9, 30.64], [2.79, 0.37, 29.66], [4.32, 1.17, 28.68]], "largest_force_eV_per_A": 0.029}, "notes_on_the_results": {"warnings": ["In the slab of HfO₂, the elements' potentials have shifted from the bulk's by amounts that differ by 0.48 eV, and their mean places its edges."]}, "run_times": ["structure search with the learned potential PET-MAD and D3 (165 atoms): 351 s on 16 vCPUs (AMD EPYC).", "r²SCAN+rVV10 potentials and edges of a bulk crystal in our DFT code, 2 runs (5 to 6 atoms): 4 to 7 s each on 16 vCPUs (AMD EPYC).", "HSE06 band edges of a bulk crystal in our DFT code, 2 runs (5 to 6 atoms): 7 to 10 s each on 16 vCPUs (AMD EPYC).", "r²SCAN+rVV10 relaxation of a slab in our DFT code, 3 runs (60 to 165 atoms): 22 to 472 s each on 16 vCPUs (AMD EPYC, Intel Xeon).", "r²SCAN+rVV10 single point of a slab in our DFT code, 3 runs (60 to 165 atoms): 37 to 483 s each on 16 vCPUs (Intel Xeon)."]}